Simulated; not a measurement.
{"material": "R-3m B₁₃C₂(0001) on R-3m Sr₃P₂O₈(0001)", "family": "metals on semiconductors and insulators", "design": {"substrate": "Sr3P2O8", "film": "B13C2", "fit": 1}, "method": "One abrupt interface between two stoichiometric slabs in vacuum, at 0 K, with the film strained to the substrate. Indices are on the axes of each space group's standard setting. Each crystal was relaxed beforehand in r²SCAN+rVV10 in VASP. The learned potential PET-MAD ranked its faces and endings, and with D3 chose the arrangement, and but for magnetic metals and some other magnets set the film's thinning and inner displacements and each slab's far face, which DFT holds as they are. r²SCAN+rVV10 in our DFT code (PAW, 480 eV, dipole correction) relaxed up to 6 Å on each side of the interface, and the same atoms of each slab alone, for up to three pairs of endings. The values are those of the pair with the highest work of separation less the cost of its two cuts, which is the potential's less what the bare slabs gain in DFT. Band edges are those of the unstrained bulk crystals in HSE06, plus any spin–orbit shift from r²SCAN in VASP, lined up by the atoms' potentials in each slab's middle, and followed to the interface along any field there.", "check_against_measurements": {"summary": "The barriers were compared with published measurements on 249 pairs, whatever face was measured and with a pair's two barriers related by its measured gap, and were 0.45 eV off for electrons and 0.53 for holes (root mean square), with the largest misses on wide gaps. Their differences between two substrates under one metal beat predicting none, though for electrons only narrowly without the gaps of over 5 eV, but those between two metals on one substrate didn't: they were 0.44 eV off against 0.38, though 70% of those measured at 0.2 eV or more had the right sign. The works were compared with those of 62 pairs, mostly from liquid drops on ceramics or glass and then raised by 28% (the median by which the solid metals' calculated surface energies exceed their liquids' measured surface tensions), and were 0.76 J/m² too high on average, most of all on nitrides, SiC and diamond, and their differences were worse than predicting none (1.04 against 0.54 J/m²). The dipole is unchecked. Where two metals' barriers were calculated to differ by 0.65 eV or more, the measured difference was typically a third of that, so a ranking of metals is the calculation's, and may not hold in real contacts. The 25 electron barriers that were calculated at 0.6 eV or less, with 1.5 eV or more for holes, were 0.5 eV too low on average. About a fifth of the library was added after this comparison: most of its magnets, ordered alloys and semimetals, every crystal of over 24 atoms, and those with Pr, Nd or a noble gas. Eleven electron barriers with those metals, seven of them Cr's, were then 0.77 eV off, or 0.43 without Cr on BN, which was 2.2 eV too low. Three more were stopped unfinished.", "properties": {"electron barrier": {"bar": "missed, with an error in a change of substrate of 0.63 eV, against a bar of 0.40 and 1.31 for predicting no change", "least_change_taken_as_resolved": "0.65 eV"}, "hole barrier": {"bar": "missed, with an error in a change of substrate of 0.80 eV, against a bar of 0.40 and 1.71 for predicting no change", "least_change_taken_as_resolved": "0.8 eV"}}, "failed": {"a barrier's change between two metals on one substrate": "an error of 0.44 eV, against a bar of 0.40 and 0.38 for predicting no change", "work of separation": "an error in a change of 1.04 J/m², against a bar of 0.45 and 0.54 for predicting no change"}}, "known_limit": "Against measurements of liquid metals on crystals with a gap, this method's works of separation did worse than predicting no change. They are those of ideal, clean faces, and can be many times the measured ones, above all on diamond, SiC and nitrides. Our DFT code often warns that a k-mesh, which is shifted off Γ, lacks the crystal's symmetry. For 107 bulk crystals with that warning, the HSE06 gaps were within 0.1 eV of VASP's. Its effect on the slabs is untested.", "warnings": ["Nothing tests how far the two crystals would react in time, or whether this interface could be grown. Other faces, endings or oxygen contents can give very different values."], "caution": "Some of these results are doubtful; see the notes after them.", "substrate": {"formula": "Sr3P2O8", "space_group": "R-3m", "lattice_lengths_A": [5.363, 5.363, 19.742], "face": "(0001)", "cells_in_the_ending": 1, "outer_planes_before_relaxing": "Sr, O₃ at 0.5 Å, P at 1.1 Å, SrO₂ at 2.5 Å", "on_the_relaxed_bare_face": "each element's outermost atom lies at a depth of 0.0 Å for Sr, 0.4 Å for O and 0.9 Å for P", "hse06_gap_eV": 7.53, "r2scan_rvv10_gap_without_spin_orbit_coupling_eV": 6.48, "spin_orbit_coupling_included": true, "bare_ionisation_energy_eV": 5.41, "bare_electron_affinity_eV": -2.12}, "film": {"formula": "B13C2", "space_group": "R-3m", "lattice_lengths_A": [5.644, 5.644, 12.078], "face": "(0001)", "cells_in_the_ending": 1, "outer_planes_before_relaxing": "B₃, B at 0.6 Å, B₃ at 1.3 Å, B₃C at 2.3 Å", "on_the_relaxed_bare_face": "each element's outermost atom lies at a depth of 0.0 Å for B and 1.9 Å for C", "note": "The lattice lengths are the unstrained crystal's, and the bare levels the strained film's.", "bare_work_function_eV": 5.06}, "fit": "1 cell of B₁₃C₂(0001) on 1 of Sr₃P₂O₈(0001), with [1-210] along [1-210], in 24.9 Å² and 84 atoms; the film is strained by −5.0% and −5.0% in the plane and +2.2% along its normal", "values": {"electron_barrier_eV": 1.8, "hole_barrier_eV": 5.74, "work_of_separation_J_per_m2": 1.46, "shortest_distance_across_A": 1.58, "interface_dipole_eV": 5.38}, "standard_errors": {"electron_barrier_eV": 0.08, "hole_barrier_eV": 0.08, "interface_dipole_eV": 0.08}, "definitions": {"electron_barrier_eV": "The substrate's conduction edge less the Fermi level.", "hole_barrier_eV": "The Fermi level less the substrate's valence edge.", "work_of_separation_J_per_m2": "The energy to part the interface into two relaxed slabs, with the film still strained.", "shortest_distance_across_A": "The shortest distance between an atom of the substrate and one of the film.", "interface_dipole_eV": "How far joining raises the film's levels against the substrate's, from where a common vacuum level puts them.", "standard_errors": "Rough allowances for tied endings, a field in a slab, charge in r²SCAN's bands or a semimetal's gap on the k-mesh. They aren't statistical, and leave out the method's own error."}, "search": ["the learned potential PET-MAD, with D3's dispersion, relaxed 48 placings of 3 pairs of endings, and has a work of separation of 1.53 J/m² for this one", "Sr₃P₂O₈ ends, before relaxing and in one cell of its face, in Sr, O₃ at 0.5 Å, P at 1.1 Å, SrO₂ at 2.5 Å", "B₁₃C₂ ends, before relaxing and in one cell of its face, in B₃, B at 0.6 Å, B₃ at 1.3 Å, B₃C at 2.3 Å"], "other_endings": ["in the same DFT with B₁₃C₂ ending in B, B₃ at 0.6 Å, B₃C at 1.6 Å, B₃C at 2.4 Å, which ranks 0.53 J/m² behind: electron barrier 4.10 eV, hole barrier 3.44 eV, dipole +3.35 eV and work of separation 0.97 J/m², with a bare work function of 5.33 eV for B₁₃C₂ and B–O nearest across (its joined cell's furthest atom, of B, moved 1.10 Å; less sure, for a rearranged bare slab)", "in the same DFT with B₁₃C₂ ending in B₃, B₃C at 1.0 Å, B₃C at 1.7 Å, B₃ at 2.7 Å, which ranks 0.90 J/m² behind: electron barrier 1.03 eV, hole barrier 6.50 eV, dipole +5.86 eV and work of separation 0.63 J/m², with a bare work function of 4.77 eV for B₁₃C₂ and B–O nearest across (its joined cell's furthest atom, of O, moved 0.99 Å; less sure, for a field in a slab)"], "bonding": "shortest distance across 1.58 Å (B–O, the film's atom first); contacts within 1.17 times their covalent radii and 0.7 Å of both atoms' shortest: B–O 8.0 per nm² at 1.58–1.65 Å, B–Sr 12.0 per nm² at 2.50–3.04 Å, C–Sr 4.0 per nm² at 2.98 Å", "structure": {"cell_A": [[5.363, 0.0, 0.0], [-2.682, 4.645, 0.0], [0.0, 0.0, 44.8]], "symbols": "Sr O O O P O Sr O P O O O Sr Sr O O O P O Sr O P O O O Sr Sr O O O P O Sr O P O O O Sr C B B B B B B C B B B B B B B C B B B B B B C B B B B B B B C B B B B B B C B B B B B B B", "substrate_atoms": 39, "positions_from_the_learned_potential_A": [[-2.68, 4.64, 7.02], [3.94, 2.27, 7.39], [1.43, 2.28, 7.39], [2.67, 0.1, 7.38], [2.68, 1.55, 7.92], [2.68, 4.64, 9.32], [0.0, 3.1, 9.33], [2.68, 1.54, 9.46], [2.68, 4.64, 10.86], [1.42, 3.92, 11.37], [-1.42, 3.91, 11.37], [0.0, 1.46, 11.36], [2.68, 1.55, 11.89], [-0.0, 3.1, 13.44], [1.26, 0.73, 13.98], [4.11, 0.73, 13.98], [2.68, 3.19, 13.98], [2.68, 4.64, 14.51], [0.0, 3.1, 15.88], [2.68, 1.55, 15.96], [2.68, 4.64, 16.04], [0.0, 3.1, 17.41], [-1.26, 2.37, 17.93], [1.26, 2.37, 17.93], [-0.0, 4.55, 17.93], [-2.68, 4.64, 18.47], [2.68, 1.55, 20.02], [1.27, 3.82, 20.68], [-1.25, 3.82, 20.54], [-0.0, 1.64, 20.69], [-0.02, 3.11, 21.16], [2.42, 1.69, 22.58], [-2.53, 4.55, 22.54], [-0.16, 3.2, 22.69], [2.74, 1.55, 24.05], [1.55, 0.78, 24.72], [4.04, 0.85, 24.35], [2.73, 3.0, 24.67], [0.1, 2.8, 25.18], [0.22, 3.38, 37.78], [1.49, 4.12, 37.44], [-1.07, 4.08, 37.4], [0.19, 1.92, 37.39], [1.57, 1.06, 36.8], [4.2, 1.06, 36.82], [2.88, 3.34, 36.83], [2.89, 1.82, 36.75], [1.99, 4.4, 35.75], [-1.62, 4.4, 35.74], [0.19, 1.28, 35.74], [2.58, 1.64, 35.28], [1.03, 3.85, 34.45], [-0.73, 3.82, 34.43], [0.14, 2.33, 34.43], [2.81, 1.77, 33.83], [-1.24, 2.53, 33.38], [1.51, 2.54, 33.38], [2.81, 0.27, 33.38], [1.5, 4.12, 32.77], [-1.24, 4.11, 32.77], [0.14, 1.74, 32.77], [0.13, 0.23, 32.47], [-0.76, 2.82, 31.69], [1.02, 2.81, 31.69], [0.14, 4.35, 31.69], [0.15, 0.23, 31.02], [3.71, 2.31, 30.3], [1.91, 2.3, 30.3], [2.81, 0.79, 30.37], [0.13, 0.19, 29.58], [1.41, 0.99, 29.28], [4.22, 0.99, 29.31], [2.82, 3.34, 29.18], [-1.13, 2.57, 28.59], [1.41, 2.56, 28.57], [2.81, 0.13, 28.78], [0.14, 3.34, 28.18], [1.91, 1.22, 27.57], [3.75, 1.21, 27.62], [2.84, 2.69, 27.51], [0.12, 4.43, 27.06], [1.29, 0.3, 26.21], [4.5, 0.18, 26.52], [2.86, 3.63, 26.12]], "relaxed_positions_A": [[-2.68, 4.64, 7.02], [3.94, 2.27, 7.39], [1.43, 2.28, 7.39], [2.67, 0.1, 7.38], [2.68, 1.55, 7.92], [2.68, 4.64, 9.32], [0.0, 3.1, 9.33], [2.68, 1.54, 9.46], [2.68, 4.64, 10.86], [1.42, 3.92, 11.37], [-1.42, 3.91, 11.37], [0.0, 1.46, 11.36], [2.68, 1.55, 11.89], [0.0, 3.1, 13.44], [1.26, 0.73, 13.98], [4.11, 0.73, 13.98], [2.68, 3.19, 13.98], [2.68, 4.64, 14.51], [0.0, 3.1, 15.88], [2.68, 1.55, 15.96], [2.68, 4.64, 16.04], [0.0, 3.1, 17.41], [-1.26, 2.37, 17.93], [1.26, 2.37, 17.93], [0.0, 4.55, 17.93], [-2.68, 4.64, 18.47], [2.68, 1.55, 20.02], [1.26, 3.83, 20.62], [-1.25, 3.82, 20.49], [-0.01, 1.64, 20.63], [-0.02, 3.11, 21.11], [2.41, 1.69, 22.5], [-2.52, 4.55, 22.53], [-0.16, 3.19, 22.64], [2.73, 1.53, 23.97], [1.53, 0.78, 24.64], [4.04, 0.84, 24.24], [2.74, 2.98, 24.59], [0.08, 2.76, 25.2], [0.21, 3.39, 37.74], [1.49, 4.13, 37.4], [-1.08, 4.1, 37.36], [0.18, 1.93, 37.35], [1.56, 1.08, 36.76], [4.19, 1.08, 36.78], [2.87, 3.36, 36.79], [2.88, 1.84, 36.71], [1.98, 4.41, 35.71], [-1.62, 4.41, 35.7], [0.18, 1.29, 35.7], [2.57, 1.66, 35.24], [1.02, 3.86, 34.41], [-0.74, 3.84, 34.39], [0.13, 2.35, 34.39], [2.8, 1.79, 33.78], [-1.25, 2.54, 33.34], [1.5, 2.55, 33.34], [2.8, 0.28, 33.34], [1.5, 4.14, 32.73], [-1.25, 4.13, 32.73], [0.13, 1.76, 32.73], [0.13, 0.24, 32.43], [-0.76, 2.84, 31.65], [1.01, 2.82, 31.65], [0.13, 4.37, 31.65], [0.14, 0.24, 30.98], [3.7, 2.32, 30.28], [1.91, 2.31, 30.27], [2.8, 0.8, 30.33], [0.13, 0.21, 29.54], [1.41, 1.0, 29.24], [4.22, 1.01, 29.27], [2.81, 3.36, 29.16], [-1.14, 2.59, 28.56], [1.4, 2.58, 28.54], [2.81, 0.14, 28.73], [0.13, 3.34, 28.13], [1.9, 1.23, 27.53], [3.77, 1.22, 27.58], [2.82, 2.73, 27.48], [0.13, 4.45, 27.04], [1.25, 0.27, 26.18], [4.55, 0.17, 26.52], [2.86, 3.62, 26.04]], "largest_force_eV_per_A": 0.03}, "notes_on_the_results": {"warnings": ["The slab of Sr₃P₂O₈ carries a field, by which its levels are put 0.53 eV lower at the interface than in its middle. The values are less sure for that."]}, "run_times": ["structure search with the learned potential PET-MAD and D3 (84 atoms): 243 s on 16 vCPUs (Intel Xeon).", "r²SCAN+rVV10 potentials and edges of a bulk crystal in our DFT code (13 atoms): 6 s on 16 vCPUs (AMD EPYC).", "HSE06 band edges of a bulk crystal in our DFT code (13 atoms): 11 s on 16 vCPUs (AMD EPYC).", "r²SCAN+rVV10 relaxation of a slab in our DFT code, 2 runs (84 atoms): 1,633 to 2,818 s each on 16 vCPUs (Intel Xeon).", "r²SCAN+rVV10 single point of a slab in our DFT code, 2 runs (84 atoms): 574 to 1,642 s each on 16 vCPUs (Intel Xeon).", "r²SCAN+rVV10 relaxation of a slab in our DFT code, 5 runs (39 to 84 atoms): 63 to 349 s each on 16 vCPUs (Intel Xeon).", "r²SCAN+rVV10 single point of a slab in our DFT code, 5 runs (39 to 84 atoms): 14 to 479 s each on 16 vCPUs (AMD EPYC, Intel Xeon)."]}